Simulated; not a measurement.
{"material": "amorphous Si₉₀La₁₀ oxide", "family": "silicate, aluminate and oxynitride glasses", "design": {"Al": 0, "Mg": 0, "Sr": 0, "La": 10, "Y": 0, "Sc": 0, "Ta": 0, "Ti": 0, "nitrogen": 0}, "nominal_atomic_percent": {"Si": 30.51, "La": 3.39, "O": 66.1}, "method": "One small cell of this glass, which a learned potential quenched from the melt. r²SCAN in the DFT code relaxed the atoms without spin, in a cell whose volume the potential had set, and HSE06 was run on the result. A gap lies between a cell's highest filled and lowest empty levels at Γ, so tail and defect states count. The formation energy is from the elements' crystals and O₂ and N₂ molecules, with no correction. The quench is many orders of magnitude faster than any real melt's, and the glass has no hydrogen or pores, so a deposited film may be denser or lighter. This composition may crystallise or unmix when it is really melted.", "check_against_measurements": "None of these values has been checked against measurements.", "atoms_in_the_cell": {"La": 2, "O": 53, "Si": 25}, "shows_crystalline_order": false, "formation_energy_ev_per_atom": -2.987, "r2scan_gap_ev": 5.176, "hse06_gap_ev": 6.392, "relaxation": {"converged": true, "steps": 11, "energy_change_ev": -0.156, "largest_force_left_ev_per_angstrom": 0.045}, "structure_from_the_learned_potential": {"cubic_cell_side_angstrom": 10.694, "positions_angstrom": {"La": [[3.0, 5.616, 6.123], [0.898, 2.144, 3.513]], "O": [[2.954, 9.241, 5.064], [6.124, 3.29, 7.973], [8.888, 7.744, 6.108], [9.455, 3.707, 4.174], [2.547, 3.662, 0.175], [3.648, 8.04, 0.064], [3.178, 7.613, 7.114], [8.821, 8.018, 0.511], [8.986, 5.256, 1.985], [10.276, 2.895, 6.655], [10.082, 5.863, 10.374], [10.467, 8.081, 9.072], [5.055, 3.406, 10.307], [0.985, 1.542, 0.661], [2.229, 0.453, 3.397], [7.826, 10.41, 0.366], [1.457, 8.608, 2.981], [5.042, 2.333, 3.623], [3.872, 9.302, 2.479], [7.114, 3.691, 2.919], [1.774, 1.652, 7.194], [10.305, 7.154, 4.004], [9.961, 0.729, 4.108], [4.515, 5.664, 0.761], [5.129, 10.177, 0.373], [9.238, 9.867, 7.621], [0.499, 2.946, 9.203], [7.934, 10.025, 5.333], [1.734, 4.315, 7.356], [0.195, 3.819, 1.12], [6.368, 1.236, 9.565], [3.97, 1.833, 8.605], [5.13, 4.054, 5.676], [0.558, 10.572, 9.254], [8.504, 9.616, 2.758], [8.029, 5.893, 4.3], [9.932, 5.427, 6.034], [3.38, 10.254, 7.442], [3.623, 5.578, 9.279], [5.686, 7.239, 9.386], [6.314, 5.865, 7.186], [6.3, 1.611, 1.434], [8.172, 6.769, 8.887], [6.883, 8.533, 7.396], [7.798, 3.838, 6.184], [10.423, 10.015, 0.979], [4.209, 1.594, 6.015], [1.038, 9.211, 6.992], [2.111, 6.293, 4.171], [7.408, 1.187, 3.723], [2.783, 3.354, 4.62], [0.769, 6.314, 1.86], [2.41, 10.175, 0.431]], "Si": [[0.926, 2.982, 7.619], [8.528, 0.039, 3.985], [9.365, 3.922, 5.836], [3.316, 1.149, 7.295], [6.756, 7.11, 8.187], [6.474, 2.187, 2.912], [6.368, 4.289, 6.756], [1.075, 3.019, 10.692], [10.368, 5.371, 1.173], [5.397, 2.412, 9.09], [1.062, 7.082, 3.281], [3.88, 4.471, 10.51], [3.779, 9.439, 0.862], [8.208, 9.108, 6.609], [0.003, 9.442, 8.213], [8.345, 4.627, 3.302], [9.362, 7.223, 9.878], [8.895, 9.504, 1.188], [4.246, 2.798, 4.928], [6.404, 0.472, 0.299], [2.64, 9.035, 6.651], [0.925, 10.681, 0.133], [4.395, 6.756, 10.196], [2.627, 9.608, 3.519], [9.294, 6.606, 5.093]]}}, "structure_relaxed_by_dft": {"cubic_cell_side_angstrom": 10.694, "positions_angstrom": {"La": [[3.084, 5.642, 6.164], [0.962, 2.103, 3.656]], "O": [[2.927, 9.226, 5.034], [6.063, 3.348, 8.064], [8.856, 7.759, 6.053], [9.401, 3.706, 4.156], [2.437, 3.857, 0.057], [3.646, 8.032, 10.635], [3.243, 7.652, 7.132], [8.946, 8.071, 0.556], [8.968, 5.254, 1.987], [10.357, 2.879, 6.52], [10.131, 5.905, 10.406], [10.576, 8.127, 9.119], [4.968, 3.365, 10.392], [1.169, 1.584, 0.542], [2.211, 0.395, 3.33], [7.695, 10.32, 0.412], [1.354, 8.551, 3.007], [5.097, 2.282, 3.701], [3.781, 9.168, 2.437], [7.066, 3.704, 2.861], [1.807, 1.684, 7.126], [10.195, 7.058, 3.955], [10.034, 0.677, 4.204], [4.481, 5.707, 0.709], [5.002, 10.216, 0.38], [9.263, 9.825, 7.613], [0.456, 2.941, 9.116], [7.913, 10.073, 5.35], [1.747, 4.347, 7.353], [0.096, 3.765, 1.028], [6.332, 1.239, 9.607], [3.928, 1.836, 8.641], [5.189, 4.08, 5.713], [0.57, 10.618, 9.197], [8.553, 9.635, 2.792], [7.93, 5.845, 4.318], [9.827, 5.415, 6.06], [3.381, 10.266, 7.425], [3.764, 5.568, 9.161], [5.791, 7.245, 9.409], [6.463, 5.852, 7.223], [6.242, 1.573, 1.476], [8.271, 6.874, 8.901], [6.893, 8.551, 7.393], [7.806, 3.701, 6.248], [10.321, 10.261, 0.945], [4.282, 1.619, 6.078], [1.059, 9.193, 6.968], [2.019, 6.307, 4.323], [7.548, 1.254, 3.687], [2.851, 3.354, 4.658], [0.815, 6.154, 1.952], [2.286, 10.037, 0.439]], "Si": [[0.953, 3.01, 7.554], [8.585, 0.051, 4.016], [9.343, 3.897, 5.81], [3.332, 1.158, 7.301], [6.843, 7.132, 8.198], [6.499, 2.179, 2.932], [6.408, 4.273, 6.81], [1.046, 3.058, 10.605], [10.363, 5.331, 1.191], [5.346, 2.415, 9.149], [1.002, 7.01, 3.342], [3.861, 4.518, 10.46], [3.698, 9.378, 0.831], [8.209, 9.121, 6.599], [0.044, 9.45, 8.188], [8.292, 4.626, 3.291], [9.457, 7.285, 9.913], [8.884, 9.561, 1.21], [4.309, 2.811, 4.989], [6.318, 0.447, 0.329], [2.668, 9.036, 6.632], [0.904, 0.045, 0.085], [4.44, 6.764, 10.116], [2.562, 9.534, 3.487], [9.203, 6.569, 5.086]]}}, "run_times": ["a learned potential's quench at 7 K/ps in LAMMPS, 4 melts to a run, 4 runs (399 to 401 atoms): 4,296 to 4,379 s each on 4 vCPUs (AMD EPYC).", "a learned potential's quench of 6 small cells in LAMMPS (80 atoms): 176 s on 4 vCPUs (AMD EPYC).", "r²SCAN relaxation, 6 runs (80 to 82 atoms): 25 to 199 s each on 16 vCPUs (AMD EPYC, Intel Xeon).", "r²SCAN single point, 6 runs (80 to 82 atoms): 5 to 6 s each on 16 vCPUs (AMD EPYC).", "HSE06 single point, 6 runs (80 to 82 atoms): 11 to 27 s each on 16 vCPUs (AMD EPYC, Intel Xeon)."]}